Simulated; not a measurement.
{"formula": "CaZrSe3", "space_group": "P6_3/mmc", "property": "orbital make-up of the electronic states", "method": {"name": "r²SCAN+rVV10, with Löwdin's projections of the states", "program": "our DFT code", "known_error": "In our tests on 61 crystals, our DFT code and VASP agreed within 0.05 eV on a centre and 1 point on a share nine times in ten, but another choice of orbitals often changes a share by 10 to 60% of itself, and typically moves a centre by 0.1 eV, or by 0.3 for an early metal's d and 0.7 for a metal's p."}, "notes": ["Our DFT code projects the states on free atoms' orbitals, made orthogonal by Löwdin's method, and our own script averages over energy, so counts and shares are approximate.", "A shell's centre is the mean energy of the middle 80% of its filled states, over all its element's atoms, and its marks are the means around their 10% and 90% points. Its count includes its share of the bonds, so a formally empty shell has one too.", "Energies are from the Fermi level, and states are counted down to −17 eV. A shell may have gaps between its marks, so its centre is a mean and needn't be a level. Weight in a distant band can pull a mark far out, and the centre too.", "Densities of states are of both spins, and are converged to about 5%, except beside narrow peaks and in dips. Those at the Fermi level are averaged over about 0.1 eV, so beside a steep edge they take in its tail.", "The rest of the states lies in shells that aren't named, such as most elements' outer s, or in no orbital, as between the atoms. Most metals' empty p shells aren't projected on, so their neighbours' counts and shares take in part of that weight.", "The empty d shell of Ca is projected on for the shares, and not for the counts.", "The d shell of Ca is wide enough to take in part of the neighbours' states, so its weight at the Fermi level can be too high.", "These states are calculated without spin–orbit coupling, which would split Se 4p."], "caution": "The crystal's structure or ground state is in some doubt; see the notes after the results.", "structure": {"cell": {"a": 6.955, "c": 6.34}, "sites": [["Ca", "2c", "1/3", "2/3", 0.25], ["Zr", "2a", 0, 0, 0], ["Se", "6h", 0.8226, 0.6452, 0.25]], "relaxed_in": "r²SCAN+rVV10", "starting_structure": "a guess, made by putting other elements into a known structure and scaling its cell"}, "values": {"filled_shells": {"Zr 4d": {"electrons_per_atom": 2.8, "centre_eV": null, "lower_mark_eV": null, "upper_mark_eV": -1.4}, "Se 4p": {"electrons_per_atom": 4.8, "centre_eV": -2.71, "lower_mark_eV": -4.4, "upper_mark_eV": -0.8}}, "states_at_the_fermi_level_per_eV_per_atom": 0.089, "mean_states_per_eV_per_atom_in_ranges_from_the_fermi_level": {"−1.5 to 0 eV": 0.49, "−0.3 to 0 eV": 0.21, "0 to 0.3 eV": 0.096, "0 to 1.5 eV": 0.12}, "shares_at_the_fermi_level_percent": {"Se 4p": 72, "Zr 4d": 21, "Ca 3d": 2, "the rest": 5}, "states_at_the_fermi_level_per_eV_per_atom_of_its_element": {"Ca 3d": 0.008, "Zr 4d": 0.095, "Se 4p": 0.11}}, "ground_state": {"method": "r²SCAN+rVV10", "program": "our DFT code", "energy_above_hull_meV_per_atom": 367, "magnetic_order": "none"}, "notes_on_the_results": {"notes": ["Part of Zr 4d lies far down, among the s bands, which pull its lower mark down to −9.6 eV, and can pull its centre too, which comes out at −3.44 eV, so neither is given as a value.", "Within 1.5 eV of the Fermi level the density of states, per eV and atom and averaged over about 0.1 eV, is highest (0.72) at −0.90 eV. It stays above half of that from −2.12 to −0.23 eV, which reaches beyond those 1.5 eV. Within 1.5 eV of the Fermi level it is lowest (0.071) at +0.05 eV.", "The remaining notes are on the crystal's structure and ground state.", "The ground state's bands, in r²SCAN+rVV10, touch or overlap only slightly, and that functional can close a real gap."]}, "run_times": {"this_property": ["Our DFT code, r²SCAN+rVV10 single point with density of states, 2 runs (10 atoms, 6×6×6 k-mesh, 11×11×11 k-mesh for the density of states): 17 to 19 s each on 16 vCPUs (AMD EPYC).", "Of these, the runs added for the analysis of the shells (methods run: r²SCAN+rVV10) used 5.1 vCPU-minutes.", "Of these, the runs added for the analysis of the Fermi level (methods run: r²SCAN+rVV10) used 4.5 vCPU-minutes.", "A calculation may also rest on runs that weren't added for it."]}}